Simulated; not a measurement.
{"series": "Local modes of H_i–H_i in hexagonal La₂O₃, by charge", "what_changes": "the charge", "about": "These values are gathered from the members' own records, and the series may have further members that aren't given here. A pair of members is compared in the methods that have both. The methods disagree on it if two put it in opposite orders, each by more than any stated margin, and it's otherwise too close to tell if one is within that margin. Signs are counted likewise. A percentage is null where the mean size is within the margin. Agreement between methods doesn't show that they're right.", "quantities": [{"quantity": "the harmonic wavenumber of the highest local vibrational mode of the defect's light atoms and their neighbours, in cm⁻¹", "methods_and_checks": ["Plane-wave PAW DFT in VASP, by finite displacements, in cells of 64 to 224 sites. Each method relaxes the defect itself, on one fixed lattice. A mode counts as local only outside the host's phonon bands, so a defect with none may still vibrate faster than one whose mode lies in a gap between them. Another method's value is for the mode that is highest in r²SCAN, though it may not be that method's own highest. It's r²SCAN's value times their ratio, which may be from a smaller cell or fewer k-points. A small v is a vacancy. For modes of H, r²SCAN passed a check against 43 measured lines, mostly stretches, in Si, Ge, III–V and II–VI compounds and oxides. Taking the anharmonic fundamental where one is given, it was 3.3% off on average and 12% at worst, and its changes between defects in one host were 15% off, with the right sign in all 61 that were over 3%. Ten of those stretches have only a harmonic value, which was 5% too high on average. With the same anharmonic shifts, HSE06 was about 4% off (mostly too high), PBEsol 6% (mostly too low) and RPBE 3%."], "members": [{"member": "0", "note": "In r²SCAN it lies 666% above the host's phonon bands. The light atom with the largest share is H (50%), which is nearest to H at 0.75 Å and La at 2.55 Å.", "r²SCAN": 4226.0, "HSE06": 4258.0, "PBEsol": 3906.0, "RPBE": 4163.0}, {"member": "+2", "note": "In r²SCAN it lies 476% above the host's phonon bands. The light atom with the largest share is H (68%), which is nearest to O at 0.99 Å and La at 2.49 Å.", "r²SCAN": 3179.0, "HSE06": 3281.0, "PBEsol": 2924.0, "RPBE": 3095.0}], "agreement": {"margin": 10.0, "all methods": {"on_each_member's_sign": {"agree": 2, "disagree": 0}, "on_each_pair's_order": {"agree": 1, "disagree": 0}}, "HSE06 against r²SCAN": {"on_each_member's_sign": {"agree": 2, "disagree": 0}, "on_each_pair's_order": {"agree": 1, "disagree": 0}, "mean_difference": 67.0, "mean_absolute_difference_as_percent_of_the_mean_size": 1.8, "mean_absolute_difference_in_changes_between_members_as_percent_of_their_mean_size": 6.7}, "PBEsol against r²SCAN": {"on_each_member's_sign": {"agree": 2, "disagree": 0}, "on_each_pair's_order": {"agree": 1, "disagree": 0}, "mean_difference": -288.0, "mean_absolute_difference_as_percent_of_the_mean_size": 7.8, "mean_absolute_difference_in_changes_between_members_as_percent_of_their_mean_size": 6.2}, "RPBE against r²SCAN": {"on_each_member's_sign": {"agree": 2, "disagree": 0}, "on_each_pair's_order": {"agree": 1, "disagree": 0}, "mean_difference": -73.5, "mean_absolute_difference_as_percent_of_the_mean_size": 2.0, "mean_absolute_difference_in_changes_between_members_as_percent_of_their_mean_size": 2.0}}}]}